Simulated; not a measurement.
{"formula": "Ba6Bi2Al12O27", "space_group": "R3", "property": "Bader charges", "method": {"name": "r²SCAN, with Bader's analysis of the density", "program": "our DFT code", "known_error": "In our tests on over 100 crystals, our DFT code's and VASP's mean charges of an element differed by 0.01 e in the median, and by about 0.3 e at most, in perchlorates, where our DFT code's match a calculation with all the electrons."}, "notes": ["Sites are numbered by element in the order of the structure's list, and are given only where an element's atoms differ by 0.05 e or more.", "A Bader charge is not an oxidation state: in a salt it's usually smaller, and in an alloy it also counts how the atoms share the space.", "Our own script averages the atoms' charges, and gives any maximum of the density on a bond between two like atoms of a non-metal or metalloid to those atoms.", "The values leave out spin–orbit coupling.", "The remaining notes are on the crystal's structure and ground state.", "With spin–orbit coupling a gap in r²SCAN is usually too narrow, so it needn't be nearer the real one than the gap without."], "caution": "The crystal's structure or ground state is in some doubt; see the notes after the results.", "values": {"mean_charges_e": {"Ba": 1.63, "Bi": 1.84, "Al": 2.56, "O": -1.64}, "charges_of_unlike_sites_e": {"O1": -1.69, "O2": -1.68, "O3": -1.68, "O4": -1.68, "O5": -1.69, "O6": -1.27, "O7": -1.68, "O8": -1.67, "O9": -1.69}, "mean_basin_volumes_Å3": {"Ba": 24.8, "Bi": 21.4, "Al": 3.5, "O": 17.6}}, "structure": {"cell": {"a": 18.241, "c": 7.383}, "sites": [["Ba", "9b", 0.0808, 0.517, 0], ["Ba", "9b", 0.1878, 0.7721, 0.8231], ["Bi", "3a", 0, 0, 0.0215], ["Bi", "3a", 0, 0, 0.432], ["Al", "9b", 0.0163, 0.2772, 0.9434], ["Al", "9b", 0.0719, 0.682, 0.2079], ["Al", "9b", 0.0798, 0.885, 0.7808], ["Al", "9b", 0.1918, 0.0792, 0.7097], ["O", "9b", 0.015, 0.7242, 0.3131], ["O", "9b", 0.0243, 0.1422, 0.6389], ["O", "9b", 0.0551, 0.3754, 0.837], ["O", "9b", 0.0615, 0.592, 0.3146], ["O", "9b", 0.0816, 0.5127, 0.6184], ["O", "9b", 0.089, 0.0041, 0.2302], ["O", "9b", 0.137, 0.3969, 0.5049], ["O", "9b", 0.1441, 0.1211, 0.8584], ["O", "9b", 0.181, 0.7594, 0.2011]], "relaxed_in": "r²SCAN", "starting_structure": "a guess, made by putting other elements into another crystal's structure, and relaxing or resizing it with learned potentials"}, "ground_state": {"method": "r²SCAN", "program": "our DFT code", "energy_above_hull_meV_per_atom": 0, "magnetic_order": "none"}, "notes_on_the_results": {"notes": ["The remaining notes are on the crystal's structure and ground state.", "The ground state's band edges weren't searched for again with spin–orbit coupling, so its gap with that may be too wide.", "Without spin–orbit coupling, a wide gap in r²SCAN of an oxide of Bi is typically within about 10% of the measured edge of absorption."]}, "run_times": {"this_property": ["Our DFT code, r²SCAN single point with Bader charges (47 atoms, 56 k-points): 27 s on 16 vCPUs (AMD EPYC)."]}}